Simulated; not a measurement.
{"property": "segregation of a dopant, solute or vacancy to a planar fault", "host": "BAs", "host_structure": "zinc-blende", "fault": "coherent twin boundary on (1 1 1)", "guest": "S on a site of As, at a charge of +1", "series": ["Guests on sites of As at the coherent twin boundary on (1 1 1) in zinc-blende BAs"], "definition": "A segregation energy is that of the cell with the guest at a site, less that with it at the reference, 7.3 Å from the fault's middle. A negative one means that the fault binds the guest. The twin is a rotated one, which keeps the crystal's polarity. The cell has a uniform background of opposite charge, and no free carriers. The record is for this charge alone, which needn't be the stable one. The fault is polar: in r²SCAN an electron's potential energy steps by −0.027 eV across it, as the height rises towards the cation face. So a positive guest lies 0.027 eV higher anywhere above the fault, until free carriers screen the step. Its energies are shifted to count from the crystal on the other side, with the repeated cell's own field taken out. Every method takes r²SCAN's step, so they agree more than they otherwise would. ", "method": "r²SCAN in VASP 6.6.1, with plane waves and PAW, in a fixed periodic cell of 288 sites, in which the faults lie 17 Å apart and the guest 11.7 Å from its images. The learned potential PET-MAD, which knows no charge, relaxed 24 starts, with the guest or its neighbours pushed off each site. r²SCAN relaxed every atom, from each ideal site, shaken and without symmetry. It took the PAW files As, B and S, and our own optimiser moved the atoms. Any Bader charges are critic2's, on VASP's grid, and any moments are within the PAW spheres. The plane waves had a cutoff of 400 eV, with Gaussian smearing of 0.01 eV, and energies are taken to zero width. The k-mesh was 2×2×1, shifted off Γ. Each final structure was run with and without spin, unless it had closed shells and a gap of over 0.4 eV, and the lower state kept. HSE06 and PBEsol repeated the main sites as single points on r²SCAN's structures, at 400 and 400 eV. The structures were scaled by 0.998 for PBEsol, which brings the pure host to that functional's own volume. HSE06 began from r²SCAN's spin, at the one k-point (¼, ¼, ¼) and with a coarser grid for the orbitals, and its energies add r²SCAN's change from those to its own mesh and grid. There is no spin–orbit coupling, and no vibration or temperature. Neighbours are listed out to 2.53 Å, or to 1.22 times the nearest one's distance if that is more. The clean fault's and the perfect crystal's values are from smaller cells, with their own meshes and cutoffs. VASP's warning BRMIX is harmless where it comes from starting a charged cell with neutral atoms' densities.", "known_errors": "No segregation energy has been checked against a measurement. Wider or longer cells moved ten guests' energies by 0.003 eV (3%) on average, and at most by 0.019. A search with about three times the starts, and harder shakes, changed one of 32 cases drawn at random by over 0.01 eV: an interstitial H, by 0.08. None of those guests had a lone pair. Any checks and tests that are quoted were made in another program, our DFT code, on like cells. On 33 cases in semiconductors, the two programs' segregation energies differed on average by 0.005 eV (2%) in r²SCAN and 0.004 (2%) in HSE06, and at most by 0.04 of 1.5 eV.", "segregation_energy_on_the_site_nearest_the_fault's_middle_eV": {"r2SCAN": 0.049, "HSE06": 0.054, "PBEsol": 0.054}, "agreement": "The methods agree on the sign. They span 0.005, or 10% of their mean size.", "lowest_site_near_the_fault": {"height_ang": -4.5, "segregation_energy_eV": {"r2SCAN": -0.002, "HSE06": -0.002, "PBEsol": -0.003}}, "sites": [{"height_ang": 1.05, "segregation_energy_eV": {"r2SCAN": 0.049, "HSE06": 0.054, "PBEsol": 0.054}, "r2SCAN": {"without_the_guest": {"stacking": "hexagonal", "neighbours_ang": "3 B at 2.074, 1 B at 2.094"}, "neighbours_ang": "3 B at 2.031, 1 B at 2.068", "move_off_the_site_ang": 0.01, "bader_charge_e": -1.1, "gap_on_a_mesh_that_misses_the_band_edges_eV": 1.33}}, {"height_ang": -1.74, "segregation_energy_eV": {"r2SCAN": 0.003, "HSE06": 0.005, "PBEsol": 0.001}, "r2SCAN": {"without_the_guest": {"stacking": "cubic", "neighbours_ang": "4 B at 2.073"}, "neighbours_ang": "4 B at 2.027", "move_off_the_site_ang": 0.01, "bader_charge_e": -1.2, "gap_on_a_mesh_that_misses_the_band_edges_eV": 1.32}}, {"height_ang": 3.81, "segregation_energy_eV": {"r2SCAN": 0.034}, "r2SCAN": {"without_the_guest": {"stacking": "cubic", "neighbours_ang": "4 B at 2.071"}, "neighbours_ang": "1 B at 2.020, 3 B at 2.032", "move_off_the_site_ang": 0.0, "bader_charge_e": -1.2, "gap_on_a_mesh_that_misses_the_band_edges_eV": 1.36}}, {"height_ang": -4.5, "segregation_energy_eV": {"r2SCAN": -0.002, "HSE06": -0.002, "PBEsol": -0.003}, "r2SCAN": {"without_the_guest": {"stacking": "cubic", "neighbours_ang": "4 B at 2.073"}, "neighbours_ang": "4 B at 2.031", "move_off_the_site_ang": 0.0, "bader_charge_e": -1.1, "gap_on_a_mesh_that_misses_the_band_edges_eV": 1.36}}, {"height_ang": 6.57, "segregation_energy_eV": {"r2SCAN": 0.029}, "r2SCAN": {"without_the_guest": {"stacking": "cubic", "neighbours_ang": "4 B at 2.073"}, "neighbours_ang": "4 B at 2.031", "move_off_the_site_ang": 0.0, "bader_charge_e": -1.2, "gap_on_a_mesh_that_misses_the_band_edges_eV": 1.36}}, {"height_ang": -7.26, "role": "the reference", "stands_at_eV": 0.0, "r2SCAN": {"without_the_guest": {"stacking": "cubic", "neighbours_ang": "4 B at 2.073"}, "neighbours_ang": "4 B at 2.031", "move_off_the_site_ang": 0.0, "bader_charge_e": -1.2, "gap_on_a_mesh_that_misses_the_band_edges_eV": 1.36}}], "clean_fault_r2SCAN": {"energy_mJ_per_m2": 15.7, "expansion_along_the_normal_ang": 0.021, "volume_for_each_site_ang3": 13.73}, "perfect_crystal_r2SCAN": {"space_group": "F-43m (216)", "unstrained_cell_to_which_the_indices_refer": {"a_ang": 4.787, "b_ang": 4.787, "c_ang": 4.787, "alpha": 90.0, "beta": 90.0, "gamma": 90.0}, "bulk_modulus_at_fixed_shape_and_sites_GPa": 142, "unstrained_gap_on_its_own_denser_mesh_eV": 1.4}, "structures_r2SCAN": {"about": "The atoms are those nearest the guest, in Å from it, with z along the fault's normal.", "cell_ang": [[10.154, -5.862, 0.0], [0.0, 11.725, 0.0], [0.0, 0.0, 33.204]], "at_a_height_of_1.05_ang": ["S 0.000 0.000 0.000", "B 1.657 0.956 0.677", "B 0.000 -1.915 0.677", "B -1.658 0.956 0.678", "B 0.001 0.001 -2.068", "As -1.676 0.967 2.758", "As 1.677 0.966 2.758", "As 0.000 -1.937 2.759", "As 1.673 2.928 -0.017", "As 3.372 -0.016 -0.017", "As -1.673 2.927 -0.017", "As -1.699 -2.914 -0.017", "As 1.699 -2.914 -0.017", "As -3.373 -0.015 -0.017", "As 0.000 -1.960 -2.777", "As 1.698 0.981 -2.778", "As -1.698 0.980 -2.777"], "at_the_reference": ["S 0.000 0.000 0.000", "B 0.001 0.000 -2.029", "B -1.658 -0.957 0.679", "B 1.658 -0.958 0.679", "B 0.001 1.915 0.679", "As -1.676 -0.967 2.763", "As 1.675 -0.967 2.763", "As -3.373 0.013 -0.010", "As 1.697 0.979 -2.747", "As 1.698 2.916 -0.010", "As 3.374 0.012 -0.010", "As -1.676 -2.928 -0.010", "As 0.000 -1.960 -2.747", "As 1.675 -2.929 -0.010", "As -0.001 1.936 2.763", "As -1.697 0.980 -2.747", "As -1.698 2.915 -0.009"]}, "run_times": ["r²SCAN relaxation of the perfect crystal, in VASP (2 atoms): 78 s on 16 vCPUs (AMD EPYC).", "r²SCAN relaxation of a fault, with single points of it and of the perfect crystal, in VASP, 2 runs (24 to 52 atoms): 210 to 814 s each on 32 vCPUs (AMD EPYC).", "a search of a guest's sites and forms on the learned potential PET-MAD (288 atoms): 203 s on 16 vCPUs (AMD EPYC).", "r²SCAN runs of the wide cell without a guest, in VASP, 2 runs (288 atoms): 1,185 to 4,587 s each on 32 vCPUs (AMD EPYC, Intel Xeon).", "r²SCAN relaxation and single point of a guest at one site, in VASP, 6 runs (288 atoms): 2,277 to 5,795 s each on 32 vCPUs (AMD EPYC).", "HSE06 single points on r²SCAN's structures, in VASP, 4 runs (288 atoms): 3,111 to 7,534 s each on 32 vCPUs (AMD EPYC, Intel Xeon).", "PBEsol search for the perfect crystal's volume, in VASP (2 atoms): 12 s on 16 vCPUs (AMD EPYC).", "PBEsol single points on r²SCAN's structures, in VASP, 4 runs (288 atoms): 301 to 544 s each on 32 vCPUs (AMD EPYC, Intel Xeon)."]}